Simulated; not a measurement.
{"material": "amorphous Ge₃₅Si₁₆Se₃₄.₃Te₁₄.₇", "family": "chalcogenide glasses", "design": {"Ge": 35, "As": 0, "Sb": 0, "Si": 16, "Ga": 0, "chalcogens": {"Se": 70, "Te": 30}}, "nominal_atomic_percent": {"Ge": 35, "Si": 16, "Se": 34.3, "Te": 14.7}, "method": "One small cell of this glass, which a learned potential quenched from the melt. r²SCAN-D3 in the DFT code relaxed the atoms without spin, in a cell whose volume the potential had set, and HSE06 was run on the result. A gap lies between a cell's highest filled and lowest empty levels at Γ. The gap without tail states leaves about four orbitals per hundred atoms out of each band. The formation energy is from the elements' crystals, with no correction. The quench is many orders of magnitude faster than any real melt's, and the glass has no hydrogen or pores, so a deposited film may be denser or lighter. This composition may crystallise or unmix when it is really melted. In tests r²SCAN-D3 lowered the potential's resting cells by 20 to 75 meV/atom, so the potential's structures are approximate.", "check_against_measurements": "None of these values has been checked against measurements.", "atoms_in_the_cell": {"Ge": 29, "Se": 28, "Si": 13, "Te": 12}, "shows_crystalline_order": false, "formation_energy_ev_per_atom": -0.08, "r2scan_gap_ev": 0.754, "r2scan_gap_without_tail_states_ev": 1.342, "hse06_gap_ev": 1.012, "hse06_gap_without_tail_states_ev": 1.665, "relaxation": {"converged": true, "steps": 23, "energy_change_ev": -1.917, "largest_force_left_ev_per_angstrom": 0.053}, "structure_from_the_learned_potential": {"cubic_cell_side_angstrom": 13.361, "positions_angstrom": {"Ge": [[4.029, 7.028, 5.139], [0.912, 11.633, 1.702], [10.219, 10.522, 1.924], [0.702, 11.834, 6.682], [8.524, 5.264, 9.916], [8.02, 6.136, 7.201], [3.067, 1.807, 8.475], [6.461, 6.383, 5.066], [10.526, 3.276, 4.026], [10.93, 4.827, 8.759], [2.55, 8.078, 3.321], [3.116, 1.368, 3.487], [7.554, 3.026, 12.604], [0.879, 4.483, 5.818], [7.749, 13.048, 4.377], [11.14, 1.741, 13.119], [10.846, 5.865, 12.793], [0.854, 4.372, 11.245], [0.061, 0.79, 5.933], [6.462, 6.44, 13.052], [2.93, 11.986, 0.302], [0.839, 2.581, 7.462], [6.478, 4.35, 3.524], [13.234, 9.791, 8.958], [7.571, 4.728, 1.245], [4.259, 0.066, 1.743], [10.13, 12.888, 3.404], [3.309, 4.673, 5.364], [11.16, 12.14, 8.52]], "Se": [[3.235, 9.754, 7.962], [4.931, 10.485, 4.201], [1.104, 3.117, 0.02], [11.918, 10.566, 6.727], [3.122, 3.279, 10.56], [9.032, 7.33, 11.394], [9.756, 5.577, 1.661], [13.195, 3.651, 3.616], [7.21, 2.195, 4.739], [3.584, 6.44, 9.065], [0.583, 6.979, 2.428], [4.024, 3.679, 3.276], [12.977, 0.269, 2.122], [12.569, 10.147, 0.706], [7.648, 12.122, 6.621], [6.936, 10.783, 1.322], [3.836, 0.37, 5.569], [9.888, 3.737, 11.789], [4.627, 3.602, 7.268], [4.805, 1.811, 0.159], [1.194, 10.263, 3.789], [0.262, 12.361, 9.096], [6.374, 4.711, 11.136], [10.942, 8.949, 3.671], [2.05, 13.217, 11.802], [12.136, 6.771, 9.622], [7.545, 7.883, 3.498], [11.156, 10.189, 10.383]], "Si": [[0.694, 1.489, 3.74], [2.778, 1.929, 12.417], [6.836, 0.539, 7.79], [5.892, 9.153, 2.607], [10.34, 8.178, 9.687], [2.92, 7.602, 7.171], [7.888, 1.237, 10.868], [12.951, 8.991, 2.679], [3.443, 8.561, 9.927], [5.538, 1.726, 6.271], [4.014, 8.326, 1.434], [5.966, 12.133, 2.935], [3.507, 9.749, 13.002]], "Te": [[8.583, 2.184, 8.617], [5.93, 13.201, 10.037], [9.759, 13.188, 11.764], [12.546, 2.733, 9.527], [9.349, 1.578, 1.811], [5.386, 9.371, 11.318], [0.543, 7.065, 6.444], [8.852, 8.598, 7.704], [10.834, 1.064, 5.754], [3.94, 6.056, 0.419], [10.423, 5.387, 6.185], [1.579, 8.825, 11.628]]}}, "structure_relaxed_by_dft": {"cubic_cell_side_angstrom": 13.361, "positions_angstrom": {"Ge": [[4.169, 6.858, 5.25], [0.728, 11.887, 1.721], [10.031, 10.95, 1.782], [0.741, 11.737, 6.77], [8.339, 4.762, 9.114], [8.284, 5.849, 6.762], [3.063, 1.515, 8.468], [6.591, 6.371, 4.962], [10.842, 3.452, 3.783], [10.904, 4.884, 8.45], [2.378, 8.227, 3.659], [3.313, 1.566, 3.886], [7.833, 3.267, 12.492], [1.299, 4.253, 5.796], [7.638, 13.021, 4.396], [11.076, 2.254, 0.141], [11.054, 6.06, 12.824], [1.096, 4.451, 11.215], [13.297, 0.625, 5.889], [6.385, 6.508, 12.662], [2.869, 11.943, 0.522], [0.917, 2.37, 7.347], [6.585, 4.543, 3.228], [13.058, 9.745, 9.121], [7.724, 5.043, 1.026], [4.153, 0.168, 1.984], [9.918, 13.156, 3.302], [3.666, 4.439, 5.13], [11.082, 11.986, 8.379]], "Se": [[2.982, 9.498, 8.009], [4.824, 10.426, 4.16], [1.085, 3.064, 13.279], [12.037, 10.271, 6.765], [3.118, 3.052, 10.535], [9.195, 7.524, 11.961], [9.944, 5.622, 1.662], [0.206, 3.691, 3.658], [6.951, 1.982, 4.81], [3.744, 6.413, 9.403], [0.284, 7.237, 2.504], [4.297, 4.362, 2.736], [13.005, 0.609, 2.039], [12.402, 10.481, 0.66], [7.72, 12.02, 6.658], [6.797, 10.777, 1.277], [3.819, 13.341, 5.757], [10.147, 3.92, 11.754], [4.602, 3.305, 7.325], [4.802, 1.714, 0.232], [0.857, 10.646, 3.766], [0.099, 12.277, 9.212], [6.239, 4.496, 11.209], [10.616, 9.247, 3.488], [2.172, 13.036, 11.889], [11.949, 6.816, 9.483], [7.486, 7.831, 3.24], [10.808, 10.176, 10.331]], "Si": [[0.872, 1.425, 3.833], [2.786, 1.796, 12.451], [6.978, 0.391, 7.959], [5.733, 9.087, 2.505], [10.048, 8.032, 9.915], [3.114, 7.289, 7.352], [8.347, 1.262, 11.074], [12.687, 9.239, 2.673], [3.275, 8.556, 10.098], [5.484, 1.38, 6.46], [3.789, 8.143, 1.584], [5.873, 12.097, 2.953], [3.276, 9.645, 13.216]], "Te": [[8.864, 2.05, 8.628], [6.405, 13.124, 10.328], [10.374, 0.096, 11.945], [12.634, 2.97, 9.292], [8.88, 1.737, 1.833], [5.069, 9.684, 11.425], [0.733, 6.671, 6.58], [8.439, 8.227, 7.972], [10.764, 1.231, 5.509], [3.852, 6.047, 0.196], [10.794, 5.5, 5.725], [1.351, 8.822, 11.73]]}}, "run_times": ["a learned potential's quench at 0.5 K/ps in LAMMPS, 4 melts to a run, 4 runs (399 to 400 atoms): 5,292 to 5,705 s each on 4 vCPUs (AMD EPYC).", "a learned potential's quench of 6 small cells in LAMMPS (81 atoms): 304 s on 4 vCPUs (Intel Xeon).", "r²SCAN-D3 relaxation, 6 runs (80 to 82 atoms): 85 to 178 s each on 16 vCPUs (AMD EPYC, Intel Xeon).", "r²SCAN-D3 single point, 6 runs (80 to 82 atoms): 9 to 22 s each on 16 vCPUs (AMD EPYC, Intel Xeon).", "HSE06 single point, 6 runs (80 to 82 atoms): 27 to 56 s each on 16 vCPUs (AMD EPYC, Intel Xeon)."]}